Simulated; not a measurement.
{"subject": "Diffusion of F along the Σ5 (210)[001] symmetric tilt boundary of Rh (fcc)", "series": ["Solutes and the host's own atoms diffusing along the Σ5 (210)[001] symmetric tilt boundary of Rh (fcc), in which the moving element changes", "Diffusion of F along grain boundaries of Rh (fcc), in which the boundary changes", "Diffusion of F along the Σ5 (210)[001] symmetric tilt boundary of metals, in which the host changes"], "method": "Plane-wave PAW r²SCAN, at a cutoff of 570 eV, with no spin–orbit coupling, zero-point energy, tunnelling or entropy. The periodic cell has 150 sites and one defect, 8.5 Å from its images. Its size is fixed, as are the atoms at its second boundary, 13.1 Å away. The perfect crystal's cell has 108 sites, and meshes that are about as dense. A learned potential proposed the defect's forms and the hops between them, some of several atoms at once, within about 4.5 Å of the boundary. An optimiser of ours then relaxed on r²SCAN's forces the forms that might be lowest, and the forms and saddles of the lowest routes, aiming at 0.03 eV/Å, on 5 k-points and with a Gaussian smearing of 0.25 eV. Those runs had no spin. Hops in which atoms pass from site to site in a ring round the cell were left out. Each relaxed hop was traced from end to end, in steps that move no atom by more than about 1 Å, so a short one may have no points but its ends and its top. No frequencies were calculated. Each energy is a single point on 25 k-points, with a search for lower electronic states, extrapolated from a smearing of 0.15 eV. There the program solves a few k-points and interpolates to the rest, and the search's trials take a coarser mesh. The other methods are such single points on r²SCAN's deciding structures, on 25 k-points, scaled to their own volume of Rh: PBEsol (510 eV, lengths × 0.9943) and RPBE (510 eV, lengths × 1.0142). Lengths, charges and moments are r²SCAN's. A route is a chain of hops that carries F on without end, at least partly along the named direction, and its migration barrier is its highest point over that defect's lowest form. A guest and its vacancy or extra atom travel together, within about half the cell's width, so routes on which they part are left out. Each activation energy counts from the lowest state in its own cell, so where the boundary binds the mover it can have a higher one than the crystal and still carry more. An activation energy adds the cost of forming that defect from the lowest state of F in the same cell, with the host's atoms taken from or given to the perfect crystal.", "known_errors": "In random cases without a gap, a second search, twice as hard and on another potential, changed the easiest direction's value by 0.03 eV on average (2% of the mean value), and by over 0.1 eV in 4 of 32, and the other direction's by 0.02 eV on average (1% of the mean value), and by over 0.1 eV in 3 of 32. In tests, mostly of metals' grain boundaries, a new search in a cell of about twice the area changed the easiest direction's value by 0.15 eV on average (8% of the mean value), and by over 0.1 eV in 7 of 12, and the other direction's by 0.13 eV on average (6% of the mean value), and by over 0.1 eV in 3 of 11. One ordered boundary or interface at 0 K isn't a real one, which is more disordered and has many routes.", "lab_check": "This sort missed its lab check, of activation energies in metals. Differences between guests in one metal were off by 0.41 eV, or 148% of their measured size. Differences between metals' self-diffusion were off by 0.50 eV, or 54% of their measured size. Most guests' measurements are of the triple product, which includes segregation, and were compared with the route's top over the guest in the perfect crystal. The median of three of our higher-energy boundaries stood for a polycrystal. Each was taken in its easiest direction, though a real polycrystal needs the harder ones too.", "clean_boundary": {"method": "r²SCAN", "crystal": "fcc", "sigma": 5, "disorientation_deg": 36.87, "energy_J_m2": 1.457, "excess_volume_A": 0.38, "work_of_separation_J_m2": 4.15, "roomiest_hole_radius_A": 2.2, "roomiest_hole_radius_in_the_bulk_A": 1.9, "repeat_in_coincidence_cells": 1, "found_by": "A search of 1,798 trials on interatomic potentials, ranked by the learned PET-MAD, varied the grains' slide, the boundary's number of atoms and its repeat, at the crystal's composition. r²SCAN relaxed the lowest candidates, and this is the lowest of those that ended soundly, or the simplest that ties with it."}, "in_the_perfect_crystal": [{"defect": "F on a site", "searched": {"PET-MAD": {"starts": 5, "forms": 1}, "r²SCAN": {"forms": 1}}, "forms": [{"form": "A", "F": {"neighbours_A": {"Rh": [2.3, 2.32, 2.32]}, "next_atom_beyond_those_A": 2.74, "Voronoi_volume_A3": 13.7, "from_the_nearest_Rh_site_A": 0.54, "Bader_charge_e": -0.68}, "over_the_lowest_form_eV": {"r²SCAN": 0.0}}], "lowest_form_over_the_lowest_state_of_F_here_eV": {"r²SCAN": 0.0, "PBEsol": 0.0, "RPBE": 0.0}}, {"defect": "F in place of Rh, with one Rh vacancy", "searched": {"PET-MAD": {"starts": 24, "forms": 8, "paths": 136}, "r²SCAN": {"forms": 1, "paths": 1}}, "forms": [{"form": "A", "F": {"neighbours_A": {"Rh": [2.29, 2.3, 2.31, 2.32]}, "next_atom_beyond_those_A": 3.01, "Voronoi_volume_A3": 16.3, "from_the_nearest_Rh_site_A": 1.34, "Bader_charge_e": -0.68}, "emptiest_Rh_site_before_it_was_emptied": {"neighbours_A": {"Rh": [2.69, 2.69, 2.69, 2.69, 2.69, 2.69, 2.69, 2.69, 2.69, 2.69, 2.69, 2.69]}, "next_atom_beyond_those_A": 3.8, "Voronoi_volume_A3": 13.7}, "nearest_atom_to_that_site_now_A": 1.34, "F_to_that_A": 1.34, "over_the_lowest_form_eV": {"r²SCAN": 0.0}}], "lowest_form_over_the_lowest_state_of_F_here_eV": {"r²SCAN": 0.72, "PBEsol": 0.96, "RPBE": 0.68}, "main_hops": [{"hop": 1, "between_forms": ["A", "A"], "atoms_that_move_A": [["Rh", 2.65], ["F", 1.34]], "F_at_the_top": {"neighbours_A": {"Rh": [2.11, 2.43, 2.5, 2.51, 2.57, 2.66, 2.73, 2.77, 2.79]}, "next_atom_beyond_those_A": 2.96, "Voronoi_volume_A3": 12.9, "Bader_charge_e": -0.69}, "top_over_its_two_ends_eV": {"r²SCAN": [1.91, 1.91]}, "top_over_the_lowest_form_eV": {"r²SCAN": 1.91}}], "lowest_route_in_any_direction": {"hops_in_a_repeat": 2, "repeat_A": 2.69, "highest_hop": 1, "migration_barrier_eV": {"r²SCAN": 1.91, "PBEsol": 2.0, "RPBE": 1.81}}}, {"defect": "F as an interstitial", "searched": {"PET-MAD": {"starts": 23, "forms": 2, "paths": 8}, "r²SCAN": {"forms": 2, "paths": 1}}, "forms": [{"form": "A", "F": {"neighbours_A": {"Rh": [1.99, 1.99, 1.99, 1.99]}, "next_atom_beyond_those_A": 3.15, "Voronoi_volume_A3": 11.0, "Bader_charge_e": -0.65}, "over_the_lowest_form_eV": {"r²SCAN": 0.0}}, {"form": "B", "F": {"neighbours_A": {"Rh": [2.13, 2.14, 2.14, 2.16, 2.16, 2.17]}, "next_atom_beyond_those_A": 3.24, "Voronoi_volume_A3": 9.9, "Bader_charge_e": -0.7}, "over_the_lowest_form_eV": {"r²SCAN": 1.04}}], "lowest_form_over_the_lowest_state_of_F_here_eV": {"r²SCAN": 1.42, "PBEsol": 1.62, "RPBE": 1.52}, "main_hops": [{"hop": 1, "between_forms": ["A", "B"], "atoms_that_move_A": [["F", 1.67]], "F_at_the_top": {"neighbours_A": {"Rh": [2.13, 2.14, 2.14, 2.16, 2.16, 2.17]}, "next_atom_beyond_those_A": 3.24, "Voronoi_volume_A3": 9.9, "Bader_charge_e": -0.7}, "top": "Its higher end, as no barrier was found between the two.", "top_over_its_two_ends_eV": {"r²SCAN": [1.04, 0.0]}, "top_over_the_lowest_form_eV": {"r²SCAN": 1.04}}], "lowest_route_in_any_direction": {"hops_in_a_repeat": 2, "repeat_A": 2.69, "highest_hop": 1, "migration_barrier_eV": {"r²SCAN": 1.04, "PBEsol": 0.84, "RPBE": 0.8}}}], "at_the_boundary": [{"defect": "F on a site", "searched": {"PET-MAD": {"starts": 27, "forms": 12}, "r²SCAN": {"forms": 2}}, "forms": [{"form": "A", "F": {"height_A": 0.87, "neighbours_A": {"Rh": [2.09, 2.22, 2.43, 2.51]}, "next_atom_beyond_those_A": 2.85, "Voronoi_volume_A3": 14.5, "from_the_nearest_Rh_site_A": 0.77, "Bader_charge_e": -0.69}, "over_the_lowest_form_eV": {"r²SCAN": 0.0}}, {"form": "B", "F": {"height_A": 0.99, "neighbours_A": {"Rh": [2.1, 2.22, 2.43, 2.61]}, "next_atom_beyond_those_A": 2.79, "Voronoi_volume_A3": 14.6, "from_the_nearest_Rh_site_A": 0.72, "Bader_charge_e": -0.69}, "over_the_lowest_form_eV": {"r²SCAN": 0.01}}], "lowest_form_over_the_lowest_state_of_F_here_eV": {"r²SCAN": 0.07, "PBEsol": 0.02, "RPBE": 0.0}}, {"defect": "F in place of Rh, with one Rh vacancy", "not_calculated": "The learned potential put this defect's forms, and any routes that it found, over 1 eV above another's."}, {"defect": "F as an interstitial", "searched": {"PET-MAD": {"starts": 71, "forms": 12, "paths": 98}, "r²SCAN": {"forms": 3, "paths": 9, "further_tops_looked_at": 8}}, "forms": [{"form": "A", "F": {"height_A": 0.05, "neighbours_A": {"Rh": [2.14, 2.14, 2.21, 2.35, 2.38]}, "next_atom_beyond_those_A": 2.86, "Voronoi_volume_A3": 12.3, "Bader_charge_e": -0.7}, "over_the_lowest_form_eV": {"r²SCAN": 0.0}}, {"form": "B", "F": {"height_A": 1.13, "neighbours_A": {"Rh": [2.05, 2.09, 2.11, 2.11]}, "next_atom_beyond_those_A": 2.71, "Voronoi_volume_A3": 12.4, "Bader_charge_e": -0.68}, "over_the_lowest_form_eV": {"r²SCAN": 0.96}}], "lowest_form_over_the_lowest_state_of_F_here_eV": {"r²SCAN": 0.0, "PBEsol": 0.0, "RPBE": 0.06}, "main_hops": [{"hop": 1, "between_forms": ["A", "A"], "atoms_that_move_A": [["F", 1.1]], "F_at_the_top": {"height_A": 0.05, "neighbours_A": {"Rh": [2.13, 2.13]}, "next_atom_beyond_those_A": 2.54, "Voronoi_volume_A3": 12.1, "Bader_charge_e": -0.71}, "top_over_its_two_ends_eV": {"r²SCAN": [0.07, 0.07]}, "top_over_the_lowest_form_eV": {"r²SCAN": 0.07}}, {"hop": 2, "between_forms": ["A", "A"], "atoms_that_move_A": [["F", 2.7]], "F_at_the_top": {"height_A": 0.01, "neighbours_A": {"Rh": [2.06, 2.22, 2.22]}, "next_atom_beyond_those_A": 2.73, "Voronoi_volume_A3": 14.2, "Bader_charge_e": -0.69}, "top_over_its_two_ends_eV": {"r²SCAN": [0.77, 0.77]}, "top_over_the_lowest_form_eV": {"r²SCAN": 0.77}}, {"hop": 3, "between_forms": ["A", "B"], "atoms_that_move_A": [["F", 3.07]], "F_at_the_top": {"height_A": 0.88, "neighbours_A": {"Rh": [2.0, 2.08, 2.14]}, "next_atom_beyond_those_A": 2.49, "Voronoi_volume_A3": 12.5, "Bader_charge_e": -0.69}, "top_over_its_two_ends_eV": {"r²SCAN": [1.1, 0.14]}, "top_over_the_lowest_form_eV": {"r²SCAN": 1.1}}, {"hop": 4, "between_forms": ["A", "B"], "atoms_that_move_A": [["F", 2.13]], "F_at_the_top": {"height_A": 0.78, "neighbours_A": {"Rh": [2.01, 2.1, 2.14, 2.39, 2.54]}, "next_atom_beyond_those_A": 3.04, "Voronoi_volume_A3": 12.9, "Bader_charge_e": -0.69}, "top_over_its_two_ends_eV": {"r²SCAN": [1.13, 0.17]}, "top_over_the_lowest_form_eV": {"r²SCAN": 1.13}}], "lowest_route_along_[001]": {"hops_in_a_repeat": 2, "repeat_A": {"[001]": 3.8, "[1-20]": 0.0}, "highest_hop": 2, "migration_barrier_eV": {"r²SCAN": 0.77, "PBEsol": 0.79, "RPBE": 0.59}}, "lowest_route_along_[1-20]": {"hops_in_a_repeat": 2, "repeat_A": {"[001]": 1.9, "[1-20]": 4.25}, "highest_hop": 4, "migration_barrier_eV": {"r²SCAN": 1.13, "PBEsol": 1.25, "RPBE": 1.03}}}], "result": {"in the perfect crystal": {"carried_in_r²SCAN_by": "F as an interstitial", "activation_energy_eV": {"r²SCAN": 2.46, "PBEsol": 2.47, "RPBE": 2.32}}, "along [001]": {"carried_in_r²SCAN_by": "F as an interstitial", "activation_energy_eV": {"r²SCAN": 0.77, "PBEsol": 0.79, "RPBE": 0.64}}, "along [1-20]": {"carried_in_r²SCAN_by": "F as an interstitial", "activation_energy_eV": {"r²SCAN": 1.13, "PBEsol": 1.25, "RPBE": 1.09}}, "segregation_energy_eV_negative_if_bound": {"r²SCAN": -1.37, "PBEsol": -1.39, "RPBE": -1.23}, "easiest_top_over_the_lowest_state_in_the_perfect_crystal_eV": {"r²SCAN": -0.6, "PBEsol": -0.6, "RPBE": -0.59}, "easiest_direction_less_the_perfect_crystal_eV": {"r²SCAN": -1.69, "PBEsol": -1.68, "RPBE": -1.68}, "agreement": "The methods agree on the sign. In r²SCAN, PBEsol and RPBE the activation energy is lower along the boundary. They span 0.01 eV, or 1% of the largest.", "with_the_segregation_energy_counted": {"about": "That difference plus the segregation energy is the change in the activation energy of the flux of F, while it's dilute and in equilibrium with the perfect crystal. A strongly bound one soon fills its sites, and then gains less.", "easiest_direction_less_the_perfect_crystal_eV": {"r²SCAN": -3.06, "PBEsol": -3.07, "RPBE": -2.91}, "agreement": "The methods agree on the sign. In r²SCAN, PBEsol and RPBE that flux has a lower activation energy along the boundary. They span 0.16 eV, or 5% of the largest."}, "log10_rates": {"about": "The common logarithm of (kT/h) exp(−E/kT), per second, with that activation energy as E. The prefactor is assumed, and entropies and correlation are left out, so it may be off by a few powers of ten.", "at_100_C": {"easiest direction": {"r²SCAN": 2.5, "PBEsol": 2.2, "RPBE": 4.2, "spread": 2.0}, "perfect crystal": {"r²SCAN": -20.3, "PBEsol": -20.5, "RPBE": -18.4, "spread": 2.1}}, "at_400_C": {"easiest direction": {"r²SCAN": 7.4, "PBEsol": 7.2, "RPBE": 8.4, "spread": 1.2}, "perfect crystal": {"r²SCAN": -5.3, "PBEsol": -5.3, "RPBE": -4.2, "spread": 1.1}}}}, "structures": {"of": "F as an interstitial, at the boundary, relaxed in r²SCAN", "cell_A": [[9.5016, -4.2492, 0.0], [0.0, 8.4984, 0.0], [0.0, 0.0, 26.248]], "boundary_at_z_A": 13.12, "symbols": "Rh Rh Rh Rh Rh Rh Rh Rh Rh Rh Rh Rh Rh Rh Rh Rh Rh Rh Rh Rh Rh Rh Rh Rh Rh Rh Rh Rh Rh Rh Rh Rh Rh Rh Rh Rh Rh Rh Rh Rh Rh Rh Rh Rh Rh Rh Rh Rh Rh Rh Rh Rh Rh Rh Rh Rh Rh Rh Rh Rh Rh Rh Rh Rh Rh Rh Rh Rh Rh Rh Rh Rh Rh Rh Rh Rh Rh Rh Rh Rh Rh Rh Rh Rh Rh Rh Rh Rh Rh Rh Rh Rh Rh Rh Rh Rh Rh Rh Rh Rh Rh Rh Rh Rh Rh Rh Rh Rh Rh Rh Rh Rh Rh Rh Rh Rh Rh Rh Rh Rh Rh Rh Rh Rh Rh Rh Rh Rh Rh Rh Rh Rh Rh Rh Rh Rh Rh Rh Rh Rh Rh Rh Rh Rh Rh Rh Rh Rh Rh Rh F", "lowest_form_A": [[0.95, 2.61, 1.15], [2.85, 0.88, 1.79], [2.85, 0.83, 24.38], [0.95, 2.54, 25.02], [0.95, 0.02, 26.21], [4.75, 2.61, 1.15], [6.65, 0.88, 1.79], [6.65, 0.83, 24.38], [4.75, 2.54, 25.02], [4.75, 0.02, 26.21], [2.85, 6.86, 1.15], [4.75, 5.13, 1.79], [4.75, 5.08, 24.38], [2.85, 6.79, 25.02], [2.85, 4.27, 26.21], [8.55, 2.61, 1.15], [10.45, 0.88, 1.79], [10.45, 0.83, 24.38], [8.55, 2.54, 25.02], [8.55, 0.02, 26.21], [6.65, 6.86, 1.15], [8.55, 5.13, 1.79], [8.55, 5.08, 24.38], [6.65, 6.79, 25.02], [6.65, 4.27, 26.21], [-0.95, 3.43, 2.69], [0.95, 1.71, 3.57], [2.85, 0.02, 4.37], [-0.95, 2.57, 5.24], [0.95, 0.87, 6.12], [0.96, 3.43, 6.89], [2.86, 1.73, 7.79], [0.95, 0.03, 8.65], [0.94, 2.59, 9.43], [2.85, 0.86, 10.36], [-0.94, 3.43, 11.22], [0.92, 1.7, 11.9], [0.86, 4.31, 13.08], [0.93, 1.65, 14.28], [-0.93, 3.39, 14.94], [2.85, 0.81, 15.81], [0.94, 2.54, 16.74], [-0.95, 4.23, 17.53], [2.85, 1.68, 18.38], [0.96, 3.38, 19.27], [0.95, 0.81, 20.05], [-0.95, 2.51, 20.93], [0.95, 4.22, 21.8], [0.95, 1.65, 22.59], [-0.95, 3.38, 23.48], [2.85, 3.43, 2.69], [4.75, 1.71, 3.57], [6.65, 0.02, 4.37], [2.85, 2.57, 5.24], [4.75, 0.87, 6.12], [4.75, 3.43, 6.9], [6.65, 1.73, 7.78], [4.75, 0.03, 8.65], [4.76, 2.59, 9.46], [6.67, 0.86, 10.31], [2.76, 3.44, 11.08], [4.85, 1.6, 11.88], [4.95, 4.58, 13.07], [4.84, 1.54, 14.29], [2.76, 3.39, 15.09], [6.67, 0.82, 15.85], [4.75, 2.54, 16.71], [2.85, 4.23, 17.53], [6.65, 1.68, 18.39], [4.75, 3.38, 19.26], [4.75, 0.82, 20.05], [2.85, 2.51, 20.93], [4.75, 4.22, 21.8], [4.75, 1.65, 22.59], [2.85, 3.38, 23.48], [0.95, 7.68, 2.68], [2.85, 5.96, 3.56], [4.75, 4.27, 4.37], [0.95, 6.82, 5.23], [2.85, 5.13, 6.1], [2.85, 7.68, 6.9], [4.75, 5.99, 7.77], [2.85, 4.28, 8.63], [2.85, 6.84, 9.44], [4.76, 5.12, 10.34], [0.95, 7.68, 11.25], [2.84, 5.95, 11.89], [2.85, 8.43, 13.09], [2.84, 5.9, 14.28], [0.95, 7.63, 14.92], [4.76, 5.07, 15.83], [2.85, 6.79, 16.72], [0.95, 8.47, 17.52], [4.75, 5.93, 18.39], [2.85, 7.62, 19.27], [2.85, 5.07, 20.06], [0.95, 6.76, 20.93], [2.85, 8.46, 21.8], [2.85, 5.9, 22.6], [0.95, 7.63, 23.48], [6.65, 3.43, 2.69], [8.55, 1.71, 3.57], [10.45, 0.02, 4.37], [6.65, 2.57, 5.24], [8.55, 0.87, 6.11], [8.55, 3.43, 6.9], [10.45, 1.74, 7.77], [8.55, 0.03, 8.63], [8.56, 2.6, 9.44], [10.44, 0.9, 10.31], [6.66, 3.42, 11.24], [8.55, 1.71, 11.89], [8.56, 4.23, 13.09], [8.54, 1.66, 14.28], [6.65, 3.38, 14.92], [10.43, 0.86, 15.86], [8.55, 2.55, 16.72], [6.65, 4.23, 17.51], [10.45, 1.69, 18.4], [8.55, 3.38, 19.26], [8.55, 0.82, 20.06], [6.65, 2.51, 20.93], [8.55, 4.22, 21.8], [8.55, 1.65, 22.59], [6.65, 3.38, 23.48], [4.75, 7.68, 2.69], [6.65, 5.96, 3.57], [8.55, 4.27, 4.37], [4.75, 6.82, 5.23], [6.65, 5.12, 6.11], [6.65, 7.68, 6.9], [8.55, 5.98, 7.78], [6.65, 4.28, 8.65], [6.66, 6.84, 9.44], [8.56, 5.12, 10.32], [4.76, 7.63, 11.23], [6.7, 5.98, 11.87], [6.69, 8.45, 13.09], [6.7, 5.93, 14.3], [4.76, 7.59, 14.94], [8.55, 5.07, 15.85], [6.66, 6.79, 16.73], [4.75, 8.47, 17.52], [8.55, 5.93, 18.39], [6.65, 7.62, 19.27], [6.65, 5.06, 20.05], [4.75, 6.76, 20.94], [6.65, 8.47, 21.8], [6.65, 5.9, 22.59], [4.75, 7.63, 23.48], [3.4, 3.01, 13.08]], "top_of_the_easiest_route_A": [[0.95, 2.61, 1.15], [2.85, 0.88, 1.79], [2.85, 0.83, 24.38], [0.95, 2.54, 25.02], [0.95, 0.02, 26.21], [4.75, 2.61, 1.15], [6.65, 0.88, 1.79], [6.65, 0.83, 24.38], [4.75, 2.54, 25.02], [4.75, 0.02, 26.21], [2.85, 6.86, 1.15], [4.75, 5.13, 1.79], [4.75, 5.08, 24.38], [2.85, 6.79, 25.02], [2.85, 4.27, 26.21], [8.55, 2.61, 1.15], [10.45, 0.88, 1.79], [10.45, 0.83, 24.38], [8.55, 2.54, 25.02], [8.55, 0.02, 26.21], [6.65, 6.86, 1.15], [8.55, 5.13, 1.79], [8.55, 5.08, 24.38], [6.65, 6.79, 25.02], [6.65, 4.27, 26.21], [-0.95, 3.43, 2.68], [0.95, 1.71, 3.57], [2.85, 0.02, 4.36], [-0.95, 2.57, 5.23], [0.96, 0.87, 6.1], [0.96, 3.44, 6.89], [2.86, 1.73, 7.78], [0.96, 0.02, 8.61], [0.96, 2.58, 9.43], [2.84, 0.85, 10.33], [-0.91, 3.45, 11.2], [0.94, 1.7, 11.89], [0.94, 4.22, 13.09], [0.94, 1.65, 14.28], [-0.91, 3.41, 14.96], [2.84, 0.81, 15.84], [0.96, 2.54, 16.74], [-0.96, 4.22, 17.55], [2.86, 1.68, 18.39], [0.96, 3.38, 19.27], [0.96, 0.82, 20.06], [-0.95, 2.52, 20.94], [0.95, 4.22, 21.8], [0.95, 1.65, 22.6], [-0.95, 3.38, 23.48], [2.85, 3.43, 2.69], [4.75, 1.7, 3.57], [6.65, 0.02, 4.36], [2.85, 2.56, 5.24], [4.75, 0.87, 6.11], [4.75, 3.43, 6.9], [6.64, 1.73, 7.78], [4.75, 0.02, 8.66], [4.75, 2.6, 9.48], [6.66, 0.85, 10.33], [2.78, 3.41, 11.16], [4.75, 1.57, 11.88], [4.75, 5.48, 13.05], [4.75, 1.53, 14.29], [2.78, 3.37, 15.01], [6.66, 0.81, 15.84], [4.75, 2.55, 16.69], [2.87, 4.24, 17.53], [6.64, 1.68, 18.39], [4.75, 3.38, 19.26], [4.75, 0.82, 20.06], [2.85, 2.51, 20.93], [4.75, 4.21, 21.8], [4.75, 1.65, 22.59], [2.85, 3.38, 23.48], [0.95, 7.68, 2.68], [2.85, 5.96, 3.57], [4.75, 4.27, 4.37], [0.95, 6.82, 5.23], [2.86, 5.12, 6.1], [2.86, 7.68, 6.89], [4.75, 5.99, 7.78], [2.87, 4.28, 8.64], [2.85, 6.85, 9.43], [4.75, 5.13, 10.38], [0.91, 7.7, 11.2], [2.65, 5.96, 11.86], [2.78, 8.47, 13.09], [2.67, 5.92, 14.32], [0.91, 7.66, 14.96], [4.75, 5.09, 15.79], [2.85, 6.8, 16.74], [0.96, 8.47, 17.55], [4.75, 5.94, 18.39], [2.86, 7.63, 19.28], [2.86, 5.07, 20.06], [0.95, 6.76, 20.94], [2.85, 8.46, 21.8], [2.85, 5.9, 22.6], [0.95, 7.63, 23.48], [6.65, 3.43, 2.69], [8.55, 1.71, 3.57], [10.45, 0.02, 4.37], [6.65, 2.57, 5.24], [8.55, 0.87, 6.1], [8.54, 3.44, 6.89], [10.44, 1.74, 7.76], [8.54, 0.02, 8.61], [8.54, 2.58, 9.43], [10.43, 0.87, 10.27], [6.72, 3.41, 11.16], [8.56, 1.7, 11.89], [8.57, 4.22, 13.09], [8.56, 1.65, 14.28], [6.72, 3.37, 15.01], [10.43, 0.82, 15.89], [8.54, 2.54, 16.74], [6.64, 4.24, 17.53], [10.44, 1.69, 18.4], [8.54, 3.38, 19.27], [8.55, 0.82, 20.06], [6.65, 2.51, 20.93], [8.55, 4.22, 21.8], [8.55, 1.65, 22.6], [6.65, 3.38, 23.48], [4.75, 7.68, 2.68], [6.65, 5.96, 3.57], [8.55, 4.27, 4.37], [4.75, 6.82, 5.23], [6.65, 5.12, 6.1], [6.64, 7.68, 6.89], [8.56, 5.98, 7.76], [6.63, 4.28, 8.64], [6.66, 6.84, 9.43], [8.58, 5.12, 10.27], [4.75, 7.61, 11.3], [6.85, 5.96, 11.86], [6.72, 8.47, 13.09], [6.83, 5.92, 14.32], [4.75, 7.57, 14.86], [8.58, 5.07, 15.89], [6.66, 6.8, 16.74], [4.75, 8.47, 17.5], [8.56, 5.94, 18.4], [6.64, 7.62, 19.28], [6.65, 5.07, 20.06], [4.75, 6.76, 20.94], [6.65, 8.46, 21.8], [6.65, 5.9, 22.6], [4.75, 7.63, 23.48], [4.76, 3.42, 13.12]]}, "run_times": ["search for forms and paths on the learned potential PET-MAD, 18 runs (107 to 151 atoms): 2 to 795 s each on 8 vCPUs (AMD EPYC, Intel Xeon).", "search for forms and paths on the learned potential PET-MAD, 2 runs (149 to 151 atoms): 1,380 to 6,210 s each on 16 vCPUs (AMD EPYC, Intel Xeon).", "r²SCAN relaxations of forms, paths and saddles in the DFT code, 18 runs (150 to 151 atoms): 264 to 5,372 s each on 16 vCPUs (AMD EPYC, Intel Xeon).", "r²SCAN single point, with a search for lower electronic states, in the DFT code, 15 runs (107 to 151 atoms): 44 to 99 s each on one H100.", "PBEsol stresses of the perfect crystal, for its lattice, in the DFT code (1 atoms): 6 s on 16 vCPUs (AMD EPYC).", "PBEsol single point, with a search for lower electronic states, in the DFT code, 12 runs (107 to 151 atoms): 22 to 43 s each on one H100.", "RPBE stresses of the perfect crystal, for its lattice, in the DFT code (1 atoms): 5 s on 16 vCPUs (AMD EPYC).", "RPBE single point, with a search for lower electronic states, in the DFT code, 12 runs (107 to 151 atoms): 24 to 42 s each on one H100.", "PBEsol single point, with a search for lower electronic states, in the DFT code (150 atoms): 982 s on 16 vCPUs (Intel Xeon 6975P-C).", "RPBE single point, with a search for lower electronic states, in the DFT code (150 atoms): 2,231 s on 16 vCPUs (Intel Xeon Platinum 8488C).", "r²SCAN relaxations of forms, paths and saddles in the DFT code, 6 runs (107 to 109 atoms): 191 to 1,202 s each on 8 vCPUs (AMD EPYC, Intel Xeon).", "r²SCAN single point, with a search for lower electronic states, in the DFT code (108 atoms): 765 s on 16 vCPUs (Intel Xeon)."]}